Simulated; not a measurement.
{"formula": "Ba5PN5", "space_group": "C2/m", "property": "Bader charges", "method": {"name": "r²SCAN, with Bader's analysis of the density", "program": "our DFT code", "known_error": "In our tests on over 100 crystals, our DFT code's and VASP's mean charges of an element differed by 0.01 e in the median, and by about 0.3 e at most, in perchlorates, where our DFT code's match a calculation with all the electrons."}, "notes": ["Sites are numbered by element in the order of the structure's list, and are given only where an element's atoms differ by 0.05 e or more.", "A Bader charge is not an oxidation state: in a salt it's usually smaller, and in an alloy it also counts how the atoms share the space.", "Our own script averages the atoms' charges, and gives any maximum of the density on a bond between two like atoms of a non-metal or metalloid to those atoms.", "Electrons between the atoms, as in an electride, count as an atom's unless the density has a maximum there."], "caution": "The crystal's structure or ground state is in some doubt; see the notes after the results.", "values": {"mean_charges_e": {"Ba": 1.27, "P": 3.4, "N": -1.95}, "charges_of_unlike_sites_e": {"Ba1": 1.24, "Ba2": 1.37, "Ba3": 1.16, "Ba4": 1.3, "N1": -1.71, "N2": -2.05, "N3": -1.97}, "mean_basin_volumes_Å3": {"Ba": 33.2, "P": 4.0, "N": 18.7}}, "structure": {"cell": {"a": 10.476, "b": 11.536, "c": 9.324, "beta": 110.57}, "sites": [["Ba", "4i", 0.0757, 0, 0.202], ["Ba", "4i", 0.329, 0, 0.0022], ["Ba", "4i", 0.4008, 0, 0.6352], ["Ba", "8j", 0.1763, 0.2633, 0.7614], ["P", "4g", 0, 0.2412, 0], ["N", "4i", 0.3482, 0, 0.3185], ["N", "8j", 0.054, 0.3252, 0.1559], ["N", "8j", 0.1249, 0.1523, 0.9946]], "relaxed_in": "r²SCAN", "starting_structure": "a guess, made by putting other elements into another crystal's structure, and relaxing or resizing it with learned potentials"}, "ground_state": {"method": "r²SCAN", "program": "our DFT code", "energy_above_hull_meV_per_atom": 0, "magnetic_order": "ferrimagnetic", "kind_of_order_is_decided_in_this_method": false}, "notes_on_the_results": {"notes": ["The remaining notes are on the crystal's structure and ground state.", "The magnetic order is undecided, since a rougher run with opposed spins, which are slight within the atomic spheres, ended near or below parallel spins and wasn't followed up. DFT often gives a metal weak moments that the real one lacks, so this one's may not be real.", "The ground state's Fermi level lies about 0.7 eV below a gap of about 0.3 eV, with 2 holes between them for every 22 atoms."]}, "run_times": {"this_property": ["Our DFT code, r²SCAN single point with Bader charges (22 atoms, 192 k-points, spin-polarised): 2.3 min on 16 vCPUs (AMD EPYC)."]}}